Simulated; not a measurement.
{"material": "P-3m1 MgAl₂C₂(0001) on R-3m Bi₂Te₃(0001)", "family": "junctions of semiconductors and insulators", "design": {"substrate": "Bi2Te3", "film": "MgAl2C2", "fit": 1}, "method": "One abrupt interface between two stoichiometric slabs in vacuum, at 0 K, with the film strained to the substrate. Indices are on the axes of each space group's standard setting. Each crystal was relaxed beforehand in r²SCAN+rVV10 in VASP. The learned potential PET-MAD ranked its faces and endings, and with D3 chose the arrangement, and but for magnetic metals and some other magnets set the film's thinning and inner displacements and each slab's far face, which DFT holds as they are. r²SCAN+rVV10 in our DFT code (PAW, 480 eV, dipole correction) relaxed up to 6 Å on each side of the interface, and the same atoms of each slab alone, for up to three pairs of endings. The values are those of the pair with the highest work of separation less the cost of its two cuts, which is the potential's less what the bare slabs gain in DFT. Band edges are those of the unstrained bulk crystals in HSE06, plus any spin–orbit shift, lined up by the atoms' potentials in each slab's middle, and followed to the interface along any field there. The spin–orbit shifts of Bi₂Te₃ are HSE06's own, on that build. They're how far the whole zone's edges move, against the mean potential, when the coupling is turned on.", "check_against_measurements": {"summary": "The valence offsets were compared with published measurements on 103 pairs, whatever face was measured, and the conduction offsets on 40, many of them derived from measured gaps. They were 0.91 and 0.93 eV off (root mean square). Half of the valence offsets were within 0.38 eV, but 19 missed by over 1 eV, and the worst by 3.9 eV. Sorted afterwards, those with a face that is said to be made neutral by a partly filled plane, or with a warning of a field, did no better than predicting no change, and those with a gap of over 6 eV were about 1.2 eV off. The work and the dipole are unchecked. About a fifth of the library was added after this comparison: most of its magnets, ordered alloys and semimetals, every crystal of over 24 atoms, and those with Pr, Nd or a noble gas.", "properties": {"valence offset": {"bar": "missed, with a mean error in a change of 0.92 eV, against a bar of 0.35 and 1.76 for predicting no change", "least_change_taken_as_resolved": "0.95 eV"}, "conduction offset": {"bar": "missed, with a mean error in a change of 0.70 eV, against a bar of 0.35 and 1.42 for predicting no change", "least_change_taken_as_resolved": "0.95 eV"}}}, "known_limit": "Our DFT code often warns that a k-mesh, which is shifted off Γ, lacks the crystal's symmetry. For 107 bulk crystals with that warning, the HSE06 gaps were within 0.1 eV of VASP's. Its effect on the slabs is untested.", "warnings": ["Nothing tests how far the two crystals would react in time, or whether this interface could be grown. Other faces, endings or oxygen contents can give very different values."], "caution": "Some of these results are doubtful; see the notes after them.", "substrate": {"formula": "Bi2Te3", "space_group": "R-3m", "lattice_lengths_A": [4.393, 4.393, 31.582], "face": "(0001)", "cells_in_the_ending": 1, "outer_planes_before_relaxing": "Te, Bi at 1.7 Å", "on_the_relaxed_bare_face": "each element's outermost atom lies at a depth of 0.0 Å for Te and 1.7 Å for Bi", "hse06_gap_eV": 0.08, "r2scan_rvv10_gap_without_spin_orbit_coupling_eV": 0.72, "spin_orbit_coupling_included": true, "bare_ionisation_energy_eV": 5.3, "bare_electron_affinity_eV": 5.21}, "film": {"formula": "MgAl2C2", "space_group": "P-3m1", "lattice_lengths_A": [3.366, 3.366, 5.76], "face": "(0001)", "cells_in_the_ending": 1, "outer_planes_before_relaxing": "Al, C at 0.5 Å, Mg at 2.0 Å", "on_the_relaxed_bare_face": "each element's outermost atom lies at a depth of 0.0 Å for Al, 0.4 Å for C and 2.0 Å for Mg", "note": "The lattice lengths are the unstrained crystal's, and the bare levels the strained film's.", "hse06_gap_eV": 2.5, "r2scan_rvv10_gap_without_spin_orbit_coupling_eV": 2.13, "spin_orbit_coupling_included": false, "bare_ionisation_energy_eV": 4.06, "bare_electron_affinity_eV": 1.56}, "fit": "7 cells of MgAl₂C₂(0001) on 4 of Bi₂Te₃(0001), with [41-50] along [1-210], in 66.9 Å² and 200 atoms; the film is strained by −1.4% and −1.4% in the plane and +0.7% along its normal", "values": {"valence_offset_eV": null, "conduction_offset_eV": null, "work_of_separation_J_per_m2": 0.43, "shortest_distance_across_A": 3.0, "interface_dipole_eV": null, "alignment": null}, "standard_errors": {"valence_offset_eV": null, "conduction_offset_eV": null, "interface_dipole_eV": null}, "definitions": {"valence_offset_eV": "The film's valence edge less the substrate's.", "conduction_offset_eV": "The film's conduction edge less the substrate's.", "work_of_separation_J_per_m2": "The energy to part the interface into two relaxed slabs, with the film still strained.", "shortest_distance_across_A": "The shortest distance between an atom of the substrate and one of the film.", "interface_dipole_eV": "How far joining raises the film's levels against the substrate's, from where a common vacuum level puts them.", "standard_errors": "Rough allowances for tied endings, a field in a slab, charge in r²SCAN's bands or a semimetal's gap on the k-mesh. They aren't statistical, and leave out the method's own error."}, "search": ["the learned potential PET-MAD, with D3's dispersion, relaxed 32 placings, and has a work of separation of 0.59 J/m² for this one", "Bi₂Te₃ ends, before relaxing and in one cell of its face, in Te, Bi at 1.7 Å", "MgAl₂C₂ ends, before relaxing and in one cell of its face, in Al, C at 0.5 Å, Mg at 2.0 Å"], "other_endings": [], "bonding": "shortest distance across 3.00 Å (Al–Te, the film's atom first); contacts within 1.17 times their covalent radii and 0.7 Å of both atoms' shortest: Al–Te 3.0 per nm² at 3.00–3.02 Å", "structure": {"cell_A": [[8.786, 0.0, 0.0], [-4.393, 7.609, 0.0], [0.0, 0.0, 67.2]], "symbols": "Te Bi Te Bi Te Te Bi Te Bi Te Te Bi Te Bi Te Te Bi Te Bi Te Te Bi Te Bi Te Te Bi Te Bi Te Te Bi Te Bi Te Te Bi Te Bi Te Te Bi Te Bi Te Te Bi Te Bi Te Te Bi Te Bi Te Te Bi Te Bi Te Al C Mg C Al Al C Mg C Al Al C Mg C Al Al C Mg C Al Al C Mg C Al Al C Mg C Al Al C Mg C Al Al C Mg C Al Al C Mg C Al Al C Mg C Al Al C Mg C Al Al C Mg C Al Al C Mg C Al Al C Mg C Al Al C Mg C Al Al C Mg C Al Al C Mg C Al Al C Mg C Al Al C Mg C Al Al C Mg C Al Al C Mg C Al Al C Mg C Al Al C Mg C Al Al C Mg C Al Al C Mg C Al Al C Mg C Al Al C Mg C Al Al C Mg C Al", "substrate_atoms": 60, "positions_from_the_learned_potential_A": [[0.01, 0.0, 7.14], [2.2, 1.27, 8.85], [0.0, 2.54, 10.91], [0.0, 0.0, 12.95], [2.2, 1.27, 14.66], [0.0, 2.54, 17.68], [2.2, 3.8, 19.4], [2.2, 1.27, 21.43], [0.0, 2.54, 23.47], [2.2, 3.8, 25.19], [2.2, 1.27, 28.2], [-0.0, 2.54, 29.92], [-4.35, 7.58, 32.03], [2.18, 1.26, 34.02], [-0.04, 2.64, 35.75], [-2.19, 3.81, 7.14], [0.01, 5.08, 8.85], [-2.19, 6.34, 10.91], [-2.2, 3.8, 12.95], [-0.0, 5.07, 14.66], [-2.2, 6.34, 17.68], [-0.0, 7.61, 19.4], [-0.0, 5.07, 21.43], [-2.2, 6.34, 23.47], [-0.0, 7.61, 25.19], [0.0, 5.07, 28.2], [-2.2, 6.34, 29.92], [6.58, 3.8, 32.03], [-0.01, 5.07, 33.99], [-2.29, 6.25, 35.75], [4.4, 0.0, 7.14], [6.6, 1.27, 8.85], [4.4, 2.54, 10.91], [4.39, 0.0, 12.95], [6.59, 1.27, 14.66], [4.39, 2.54, 17.68], [6.59, 3.8, 19.4], [6.59, 1.27, 21.43], [4.39, 2.54, 23.47], [6.59, 3.8, 25.19], [6.59, 1.27, 28.2], [4.39, 2.54, 29.92], [4.37, 0.06, 32.04], [6.59, 1.25, 33.99], [4.48, 2.49, 35.74], [2.2, 3.81, 7.14], [4.4, 5.08, 8.85], [2.2, 6.34, 10.91], [2.2, 3.8, 12.95], [4.39, 5.07, 14.66], [2.2, 6.34, 17.68], [4.39, 7.61, 19.4], [4.39, 5.07, 21.43], [2.2, 6.34, 23.47], [4.39, 7.61, 25.19], [4.39, 5.07, 28.2], [2.2, 6.34, 29.92], [2.14, 3.76, 32.04], [4.36, 5.07, 33.99], [2.19, 6.33, 35.83], [4.01, 5.95, 60.06], [-2.89, 5.59, 59.61], [-3.52, 7.4, 58.03], [4.01, 5.95, 56.47], [-2.89, 5.59, 56.01], [4.01, 5.95, 54.26], [-2.89, 5.59, 53.79], [-3.52, 7.4, 52.23], [4.01, 5.95, 50.68], [-2.89, 5.59, 50.2], [4.01, 5.95, 48.46], [-2.89, 5.59, 47.99], [-3.52, 7.4, 46.43], [4.01, 5.95, 44.88], [-2.89, 5.59, 44.4], [4.01, 5.95, 42.65], [-2.89, 5.59, 42.2], [-3.53, 7.38, 40.61], [4.02, 5.95, 39.09], [-2.87, 5.61, 38.52], [0.87, 4.86, 60.06], [2.76, 4.5, 59.61], [2.13, 6.32, 58.03], [0.87, 4.87, 56.47], [2.76, 4.5, 56.01], [0.87, 4.87, 54.26], [2.76, 4.51, 53.79], [2.13, 6.32, 52.23], [0.87, 4.87, 50.68], [2.76, 4.5, 50.2], [0.87, 4.87, 48.46], [2.76, 4.51, 47.99], [2.13, 6.32, 46.43], [0.87, 4.87, 44.88], [2.76, 4.5, 44.4], [0.87, 4.87, 42.65], [2.75, 4.51, 42.21], [2.13, 6.32, 40.62], [0.86, 4.86, 39.08], [2.74, 4.52, 38.59], [3.38, 2.69, 60.06], [5.27, 2.33, 59.61], [4.64, 4.14, 58.03], [3.38, 2.69, 56.47], [5.27, 2.33, 56.01], [3.38, 2.69, 54.26], [5.27, 2.33, 53.79], [4.64, 4.14, 52.23], [3.38, 2.69, 50.68], [5.27, 2.33, 50.2], [3.38, 2.69, 48.46], [5.27, 2.33, 47.99], [4.64, 4.14, 46.43], [3.38, 2.69, 44.88], [5.27, 2.33, 44.4], [3.38, 2.7, 42.64], [5.27, 2.33, 42.2], [4.65, 4.15, 40.57], [3.36, 2.71, 39.12], [5.24, 2.34, 38.52], [6.52, 3.78, 60.06], [-0.38, 3.42, 59.61], [-1.01, 5.23, 58.03], [6.52, 3.78, 56.47], [-0.38, 3.42, 56.01], [6.52, 3.78, 54.26], [-0.38, 3.42, 53.79], [-1.01, 5.23, 52.23], [6.52, 3.78, 50.68], [-0.38, 3.42, 50.2], [6.52, 3.78, 48.46], [-0.38, 3.42, 47.99], [-1.01, 5.23, 46.43], [6.52, 3.78, 44.88], [-0.38, 3.42, 44.4], [6.52, 3.78, 42.64], [-0.38, 3.42, 42.2], [-1.02, 5.22, 40.57], [6.52, 3.78, 39.03], [-0.38, 3.4, 38.52], [0.24, 1.6, 60.06], [2.13, 1.24, 59.61], [1.5, 3.06, 58.03], [0.25, 1.61, 56.47], [2.13, 1.24, 56.01], [0.25, 1.61, 54.26], [2.13, 1.24, 53.79], [1.5, 3.06, 52.23], [0.25, 1.61, 50.68], [2.13, 1.24, 50.2], [0.25, 1.61, 48.46], [2.13, 1.24, 47.99], [1.5, 3.06, 46.43], [0.25, 1.61, 44.88], [2.13, 1.24, 44.4], [0.24, 1.6, 42.64], [2.13, 1.24, 42.22], [1.49, 3.08, 40.61], [0.24, 1.58, 39.12], [2.13, 1.24, 38.66], [-1.64, 7.04, 60.06], [0.25, 6.68, 59.61], [4.01, 0.88, 58.03], [-1.64, 7.04, 56.47], [0.25, 6.68, 56.01], [-1.64, 7.04, 54.26], [0.25, 6.68, 53.79], [4.01, 0.88, 52.23], [-1.64, 7.04, 50.68], [0.25, 6.68, 50.2], [-1.64, 7.04, 48.46], [0.25, 6.68, 47.99], [4.01, 0.88, 46.43], [-1.64, 7.04, 44.88], [0.25, 6.68, 44.4], [-1.63, 7.04, 42.64], [0.25, 6.68, 42.21], [4.03, 0.89, 40.61], [-1.62, 7.05, 39.13], [0.26, 6.69, 38.6], [5.89, 0.52, 60.06], [7.78, 0.15, 59.61], [7.15, 1.97, 58.03], [5.89, 0.52, 56.47], [7.78, 0.16, 56.01], [5.89, 0.52, 54.26], [7.78, 0.16, 53.79], [7.15, 1.97, 52.23], [5.9, 0.52, 50.68], [7.78, 0.16, 50.2], [5.89, 0.52, 48.46], [7.78, 0.16, 47.99], [7.15, 1.97, 46.43], [5.9, 0.52, 44.88], [7.78, 0.16, 44.4], [5.9, 0.52, 42.65], [7.78, 0.15, 42.21], [7.14, 1.98, 40.57], [5.89, 0.53, 39.09], [7.77, 0.14, 38.59]], "relaxed_positions_A": [[0.01, 0.0, 7.14], [2.2, 1.27, 8.85], [0.0, 2.54, 10.91], [0.0, 0.0, 12.95], [2.2, 1.27, 14.66], [0.0, 2.54, 17.68], [2.2, 3.8, 19.4], [2.2, 1.27, 21.43], [0.0, 2.54, 23.47], [2.2, 3.8, 25.19], [2.2, 1.27, 28.2], [0.0, 2.54, 29.92], [-4.36, 7.59, 31.97], [2.19, 1.26, 33.98], [-0.02, 2.6, 35.72], [-2.19, 3.81, 7.14], [0.01, 5.08, 8.85], [-2.19, 6.34, 10.91], [-2.2, 3.8, 12.95], [0.0, 5.07, 14.66], [-2.2, 6.34, 17.68], [0.0, 7.61, 19.4], [0.0, 5.07, 21.43], [-2.2, 6.34, 23.47], [0.0, 7.61, 25.19], [0.0, 5.07, 28.2], [-2.2, 6.34, 29.92], [6.59, 3.8, 31.95], [-0.0, 5.07, 33.97], [-2.25, 6.3, 35.72], [4.4, 0.0, 7.14], [6.6, 1.27, 8.85], [4.4, 2.54, 10.91], [4.39, 0.0, 12.95], [6.59, 1.27, 14.66], [4.39, 2.54, 17.68], [6.59, 3.8, 19.4], [6.59, 1.27, 21.43], [4.39, 2.54, 23.47], [6.59, 3.8, 25.19], [6.59, 1.27, 28.2], [4.39, 2.54, 29.92], [4.39, 0.04, 31.97], [6.58, 1.27, 33.98], [4.44, 2.51, 35.72], [2.2, 3.81, 7.14], [4.4, 5.08, 8.85], [2.2, 6.34, 10.91], [2.2, 3.8, 12.95], [4.39, 5.07, 14.66], [2.2, 6.34, 17.68], [4.39, 7.61, 19.4], [4.39, 5.07, 21.43], [2.2, 6.34, 23.47], [4.39, 7.61, 25.19], [4.39, 5.07, 28.2], [2.2, 6.34, 29.92], [2.17, 3.78, 31.97], [4.39, 5.08, 33.97], [2.19, 6.34, 35.73], [4.01, 5.95, 60.11], [-2.89, 5.59, 59.66], [-3.52, 7.41, 58.08], [4.01, 5.96, 56.52], [-2.89, 5.59, 56.05], [4.01, 5.96, 54.31], [-2.89, 5.59, 53.84], [-3.52, 7.4, 52.28], [4.01, 5.96, 50.72], [-2.89, 5.59, 50.25], [4.01, 5.96, 48.51], [-2.89, 5.59, 48.04], [-3.52, 7.4, 46.48], [4.01, 5.96, 44.92], [-2.89, 5.59, 44.45], [4.01, 5.95, 42.7], [-2.89, 5.59, 42.24], [-3.52, 7.39, 40.67], [4.02, 5.95, 39.11], [-2.88, 5.6, 38.61], [0.87, 4.87, 60.11], [2.76, 4.5, 59.66], [2.13, 6.32, 58.08], [0.87, 4.87, 56.52], [2.76, 4.51, 56.05], [0.87, 4.87, 54.31], [2.76, 4.51, 53.84], [2.13, 6.32, 52.28], [0.87, 4.87, 50.72], [2.76, 4.51, 50.25], [0.87, 4.87, 48.51], [2.76, 4.51, 48.04], [2.13, 6.32, 46.48], [0.87, 4.87, 44.92], [2.76, 4.51, 44.45], [0.87, 4.87, 42.7], [2.75, 4.51, 42.24], [2.13, 6.32, 40.68], [0.87, 4.86, 39.11], [2.75, 4.51, 38.65], [3.38, 2.69, 60.11], [5.27, 2.33, 59.66], [4.64, 4.14, 58.08], [3.38, 2.69, 56.52], [5.27, 2.33, 56.05], [3.38, 2.69, 54.31], [5.27, 2.33, 53.84], [4.64, 4.14, 52.28], [3.38, 2.69, 50.72], [5.27, 2.33, 50.25], [3.38, 2.69, 48.51], [5.27, 2.33, 48.04], [4.64, 4.14, 46.48], [3.38, 2.69, 44.92], [5.27, 2.33, 44.45], [3.38, 2.7, 42.7], [5.27, 2.33, 42.23], [4.65, 4.14, 40.65], [3.37, 2.7, 39.14], [5.25, 2.34, 38.6], [6.52, 3.78, 60.11], [-0.38, 3.42, 59.66], [-1.01, 5.23, 58.08], [6.52, 3.78, 56.52], [-0.38, 3.42, 56.05], [6.52, 3.78, 54.31], [-0.38, 3.42, 53.84], [-1.01, 5.23, 52.28], [6.52, 3.78, 50.72], [-0.38, 3.42, 50.25], [6.52, 3.78, 48.51], [-0.38, 3.42, 48.04], [-1.01, 5.23, 46.48], [6.52, 3.78, 44.92], [-0.38, 3.42, 44.45], [6.52, 3.78, 42.7], [-0.38, 3.42, 42.23], [-1.01, 5.22, 40.65], [6.52, 3.78, 39.08], [-0.38, 3.41, 38.6], [0.24, 1.6, 60.11], [2.13, 1.24, 59.66], [1.5, 3.06, 58.08], [0.25, 1.61, 56.52], [2.13, 1.24, 56.05], [0.25, 1.61, 54.31], [2.13, 1.25, 53.84], [1.5, 3.06, 52.28], [0.25, 1.61, 50.72], [2.13, 1.25, 50.25], [0.25, 1.61, 48.51], [2.13, 1.25, 48.04], [1.5, 3.06, 46.48], [0.25, 1.61, 44.92], [2.13, 1.25, 44.45], [0.25, 1.61, 42.7], [2.13, 1.25, 42.25], [1.49, 3.06, 40.67], [0.24, 1.59, 39.15], [2.13, 1.24, 38.69], [-1.64, 7.04, 60.11], [0.25, 6.68, 59.66], [4.01, 0.88, 58.08], [-1.64, 7.04, 56.52], [0.25, 6.68, 56.05], [-1.64, 7.04, 54.31], [0.25, 6.68, 53.84], [4.01, 0.88, 52.28], [-1.64, 7.04, 50.72], [0.25, 6.68, 50.25], [-1.64, 7.04, 48.51], [0.25, 6.68, 48.04], [4.01, 0.88, 46.48], [-1.64, 7.04, 44.92], [0.25, 6.68, 44.45], [-1.63, 7.04, 42.7], [0.25, 6.68, 42.24], [4.02, 0.89, 40.67], [-1.62, 7.05, 39.15], [0.25, 6.68, 38.66], [5.89, 0.52, 60.11], [7.78, 0.16, 59.66], [7.15, 1.97, 58.08], [5.89, 0.52, 56.52], [7.78, 0.16, 56.05], [5.89, 0.52, 54.31], [7.78, 0.16, 53.84], [7.15, 1.97, 52.28], [5.89, 0.52, 50.72], [7.78, 0.16, 50.25], [5.89, 0.52, 48.51], [7.78, 0.16, 48.04], [7.15, 1.97, 46.48], [5.89, 0.52, 44.92], [7.78, 0.16, 44.45], [5.9, 0.52, 42.7], [7.78, 0.15, 42.24], [7.15, 1.98, 40.64], [5.89, 0.53, 39.11], [7.78, 0.15, 38.65]], "largest_force_eV_per_A": 0.014}, "notes_on_the_results": {"warnings": ["Spin–orbit coupling may close or invert Bi₂Te₃'s gap, so its edges may be out by a few tenths of an eV.", "The comparison with measurements had no search of the whole zone, and took every spin–orbit shift from r²SCAN, so it doesn't test how the edges of Bi₂Te₃ are found here."], "why_null": "Values of valence_offset_eV, conduction_offset_eV, interface_dipole_eV and alignment that aren't known to be sound are left out."}, "run_times": ["structure search with the learned potential PET-MAD and D3 (200 atoms): 404 s on 16 vCPUs (AMD EPYC).", "r²SCAN+rVV10 potentials and edges of a bulk crystal in our DFT code, 2 runs (5 atoms): 4 to 7 s each on 16 vCPUs (AMD EPYC).", "HSE06 band edges of a bulk crystal in our DFT code, 2 runs (5 atoms): 6 to 10 s each on 16 vCPUs (AMD EPYC).", "r²SCAN+rVV10 relaxation of a slab in our DFT code, 3 runs (60 to 200 atoms): 41 to 491 s each on 16 vCPUs (AMD EPYC, Intel Xeon).", "r²SCAN+rVV10 single point of a slab in our DFT code, 3 runs (60 to 200 atoms): 53 to 900 s each on 16 vCPUs (AMD EPYC).", "HSE06 band edges of Bi₂Te₃, at listed points and over the zone, in our DFT code (5 atoms): 14 s on 16 vCPUs (AMD EPYC).", "HSE06 band edges of Bi₂Te₃ over the zone, without and with spin–orbit coupling, each started from r²SCAN, in our DFT code (5 atoms): 174 s on 16 vCPUs (Intel Xeon).", "HSE06 band edges of MgAl₂C₂, at listed points and over the zone, in our DFT code (5 atoms): 12 s on 16 vCPUs (Intel Xeon)."]}